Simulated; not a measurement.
{"title": "A radical breaks one of a surface atom's bonds (the etchant: F; the surface: Ge(111), with one Cl on each top Ge atom; the site: 1; the bond: to *Ge (a back bond); the atom's end groups: Cl₃; the atom's bonds to the solid: 1; the atom that the radical attacks: the reacting one; the earlier steps: 2 × Cl₂)", "sort": "a radical breaks one of a surface atom's bonds", "series": [{"series": "A radical breaks one of a surface atom's bonds (the surface: Ge(111), with one Cl on each top Ge atom; the site: 1; the bond: to *Ge (a back bond); the atom's end groups: Cl₃; the atom's bonds to the solid: 1; the atom that the radical attacks: the reacting one; the earlier steps: 2 × Cl₂)", "what_changes": "the etchant", "here": "F"}, {"series": "A radical breaks one of a surface atom's bonds (the etchant: F; the atom's end groups: Cl₃; the atom's bonds to the solid: 1; the atom that the radical attacks: the reacting one; the earlier steps: 2 × Cl₂; the kind of bond: one to the solid)", "what_changes": "the surface and its site", "here": "Ge(111), with one Cl on each top Ge atom; site 1; (*Ge)GeCl₃; bond to *Ge (a back bond)"}, {"series": "A radical breaks one of a surface atom's bonds (the etchant: F; the surface: Ge(111), with one Cl on each top Ge atom; the site: 1; the atom's end groups at first: Cl; the atom that the radical attacks: the reacting one; the kind of bond: one to the solid; the earlier steps' gas: Cl₂)", "what_changes": "the number of earlier steps on that atom", "here": "2, (*Ge)GeCl₃, bond to *Ge (a back bond)"}], "method": "The structures were to be converged with r²SCAN+rVV10 on a slab, in VASP 6.6.1, after any search for them with a learned potential.", "no_result": "The step wasn't searched, since the product of the earlier step (*Ge)₃GeCl + Cl₂(g) → (*Ge)₂GeCl₂ + *GeCl rearranged as it relaxed. ", "run_times": ["search for the lowest product with the learned potential PET-MAD and D3(BJ), 2 runs (74 atoms): 146 to 194 s each on 16 vCPUs (Intel Xeon).", "r²SCAN+rVV10 relaxation in VASP, with the learned potential PET-MAD choosing the steps, 3 runs (72 to 74 atoms): 608 to 1,222 s each on 16 vCPUs (AMD EPYC, Intel Xeon).", "r²SCAN+rVV10 single point in VASP, after a rough start in RPBE, 3 runs (72 to 74 atoms): 305 to 633 s each on 32 vCPUs (AMD EPYC).", "r²SCAN+rVV10 relaxation of a molecule in VASP, with the learned potential PET-MAD choosing the steps (2 atoms): 92 s on 8 vCPUs (AMD EPYC).", "r²SCAN+rVV10 single point of a molecule in VASP, after a rough start in RPBE (2 atoms): 130 s on 8 vCPUs (AMD EPYC)."]}